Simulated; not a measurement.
{"property": "migration barrier, by several methods", "host": "GaSb", "host_structure": "zinc-blende", "defect": "interstitial C", "charge": 0, "unpaired_electrons": 0, "definition": "The highest point of the lowest path that was found on which the guest can travel without end in at least one direction, counted from the defect's lowest form (a form is a relaxed local minimum), at a fixed charge and spin. As for diffusion in equilibrium, the path needn't pass through that form, though a guest that starts there has to get out of it first. The guest may take a host atom's site while that atom stays beside it (within 3.3 Å for the lowest form, unless the path has a lower one, and about 4.7 Å on the way, or 0.3 Å more in the larger cell). It leaves out the energy to form the defect, and any trapping at others. That path is r²SCAN's, for travel in all three dimensions. A rough first look in r²SCAN tried the charges +4, +2, 0 and −2, and set aside +4, for which it had no lowest form that held its carriers. This one was taken as the lowest of the rest over part of the gap. It needn't be the stable one at a given Fermi level.", "in_every_method": "The structures are r²SCAN's, in fixed supercells on the host's r²SCAN lattice, and the other methods' values are at those. A method shares the doubts of those that it builds on. There is no zero-point, thermal or spin–orbit term, and the two functionals have no added dispersion term. The values are for supercells with no spin polarisation, and a state with opposite moments on two parts of the defect can be lower.", "check_against_measurements": "The measured barriers were of guests and vacancies, mostly in silicon, all under 2.1 eV, and none of a halogen. RPA+ and CCSD(T) came no nearer than r²SCAN. The search can miss a lower form or path, which no later method would mend, and a measured barrier can include trapping or be along a harder direction.", "methods": [{"method": "r²SCAN", "program": "dft", "how": "Plane-wave PAW DFT, on the host's r²SCAN lattice, with the supercell fixed and all atoms free. Forms were relaxed from many starts and joined by climbing-image elastic bands, in r²SCAN at 420 eV, in 64 sites with 2×2×2 k-points. The search then went on from its low forms and hops in 128 sites with one mean-value k-point. In all it took 135 relaxations and 97 bands in r²SCAN. r²SCAN's barrier is from single points on the deciding structures, at 520 eV with 2×2×2 k-points. Those runs were made earlier, and aren't among the times below.", "known_error": "It missed 20 measured barriers in covalent semiconductors by 0.11 eV on average (at worst 0.75 too low).", "barrier_eV": 0.38}, {"method": "HSE06", "program": "dft", "how": "r²SCAN's value, plus the change from r²SCAN to HSE06 in self-consistent single points, in 64 sites at 520 eV with 2×2×2 k-points.", "known_error": "It missed 20 measured barriers in covalent semiconductors by 0.14 eV on average (at worst 0.76 too low).", "barrier_eV": 0.48}, {"method": "RPA+ on r²SCAN's orbitals", "program": "dft", "how": "r²SCAN's value, plus the change from r²SCAN to exact exchange with random-phase correlation and a local short-range correction, evaluated once on r²SCAN's orbitals. That is for the whole cell of 64 sites at 500 eV, without the cores' correlation, at the one k-point (½, ½, 0).", "known_error": "It missed 19 measured barriers in covalent semiconductors by 0.11 eV on average (at worst 0.78 too low). Another k-point moved its change by up to 0.24 eV in a test with a small gap, and by 0.03 or less in four others.", "doubts": ["Some of these results are doubtful; see the notes after them."], "barrier_eV": 0.39, "each_run_with_its_scf": ["39.5 minutes on 32 vCPUs, with 29 GiB", "41.8 minutes on 32 vCPUs, with 29 GiB"], "notes_on_the_results": {"doubts": ["r²SCAN's gap at that k-point is only 0.40 eV in one structure, and the RPA is unsure at small gaps."]}}, {"method": "RPA+ on HSE06's orbitals", "program": "dft", "how": "HSE06's value, plus the change from HSE06 to exact exchange with random-phase correlation and a local short-range correction, evaluated once on HSE06's orbitals. That is for the whole cell of 64 sites at 500 eV, without the cores' correlation, at the one k-point (½, ½, 0).", "known_error": "It missed 20 measured barriers in covalent semiconductors by 0.11 eV on average (at worst 0.77 too low). Other k-points moved its change by up to 0.05 eV in five hops in Si and Ge.", "barrier_eV": 0.41, "each_run_with_its_scf": ["50.0 minutes on 32 vCPUs, with 37 GiB", "49.0 minutes on 32 vCPUs, with 37 GiB"]}, {"method": "CCSD(T) embedded in RPA+", "program": "dft", "how": "The value in RPA+ on HSE06's orbitals, plus the change when coupled cluster with singles, doubles and perturbative triples replaces it for a region around the defect, in the same cell and at the same k-point. It keeps about 8 to 11 virtual natural orbitals for each occupied one, with an MP2 correction for more. The rest of the crystal stays in RPA+.", "known_error": "It missed 20 measured barriers in covalent semiconductors by 0.11 eV on average (at worst 0.73 too low). A larger region or more virtual orbitals moved it by up to 0.03 eV in five simple closed-shell hops.", "why_null": "It wasn't run, since a region of whole shells, with all the nearest neighbours of the atoms that change, would have over about 48 occupied orbitals, the limit that was set for these machines' memory.", "barrier_eV": null}], "structures": {"about": "r²SCAN's places in the smaller cell, in Å, of the atoms near the change, at the minimum and then at the saddle, where like atoms are paired by nearness. The saddle needn't lie beside the minimum, so the arrows needn't show a single hop, and an atom's periodic image may be nearer to the guest than the place that is shown.", "unit_cell_ang": [[6.132, 0.0, 0.0], [0.0, 6.132, 0.0], [0.0, 0.0, 6.132]], "supercell_ang": [[0.0, 0.0, 12.265], [12.265, 0.0, 0.0], [0.0, 12.265, 0.0]], "atoms": ["C 0.00 0.00 0.00 → -0.45 -0.38 -0.49", "Ga -0.44 -1.99 -2.67 → -0.01 -1.52 -2.07", "Sb -1.83 -0.62 -0.92 → -2.46 -0.63 -1.10", "Ga -0.34 1.84 0.35 → -0.23 1.41 0.20", "Sb 0.93 -0.62 1.83 → 0.99 -0.44 1.85", "Sb 1.11 -3.47 -1.11 → 1.19 -3.56 -1.00", "Ga -3.57 -1.96 0.54 → -3.77 -2.12 0.59", "Sb -2.00 -3.45 -4.20 → -1.82 -3.22 -3.97", "Sb 1.06 -0.34 -4.11 → 1.12 -0.28 -4.11", "Ga -3.36 1.13 -2.44 → -3.62 1.26 -2.57"]}, "run_times": ["r²SCAN single point, in the DFT code, 2 runs (65 atoms): 31 to 39 s each on 16 vCPUs (AMD EPYC).", "HSE06 single point, in the DFT code, 2 runs (65 atoms): 228 to 309 s each on 16 vCPUs (AMD EPYC).", "RPA+ single point on r²SCAN's orbitals, in the DFT code, 2 runs (65 atoms): 2,370 to 2,509 s each on 32 vCPUs (AMD EPYC).", "RPA+ single point on HSE06's orbitals, in the DFT code, 2 runs (65 atoms): 2,944 to 3,001 s each on 32 vCPUs (AMD EPYC)."]}